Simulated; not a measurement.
{"step": "SiCl3OH* → SiCl3* + OH*", "face": "Mo₃Si(110)", "method": "r²SCAN+rVV10 single points in two plane-wave PAW programs, our DFT code and VASP 6.6.1 (at 600 eV, mostly on its GW or hard potentials, with real-space projectors and from a rough start in RPBE), on a saddle and the minima on its two sides, as rev-vdW-DF2 made them from a learned potential's path. They share the slab of 72 atoms, the k-mesh and the smearing. Both values are without spin, so that they can be compared. rev-vdW-DF2 found no moment at the saddle, though r²SCAN may have a lower, magnetic state. The minima needn't be the lowest states of the reactants and products, and a star marks what is adsorbed. This tests the programs, and says nothing of the functional's own error.", "bonded": {"before": "O to 1 Mo; Si to 1 Si; Cl to 1 Mo", "top": "O to 1 Mo; Si to 1 Si; Cl to 1 Mo", "after": "O to 1 Mo; Si to 1 Si; Cl to 1 Mo"}, "top_above_the_minimum_before_it_eV": {"our DFT code": 0.166, "VASP": 0.157, "difference": "0.009 eV, 5.6% of their mean size"}, "top_above_the_minimum_after_it_eV": {"our DFT code": 0.061, "VASP": 0.065, "difference": "0.004 eV, of values near zero"}, "run_times": ["r²SCAN+rVV10 single point on a slab in our DFT code, with a search for lower electronic states, 3 runs (78 atoms): 167 to 243 s each on 16 vCPUs (AMD EPYC)."]}